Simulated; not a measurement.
{"property": "how strain changes a point defect's energies", "host": "fluorite-type CaF2", "formula": "CaF2", "defect": "La on a site of Ca paired with La on a site of Ca", "symbol": "La_Ca–La_Ca", "method": "Plane-wave PAW DFT, in a supercell of 120 sites with one k-point away from Γ, Gaussian smearing of 0.01 eV and no symmetry, at 0 K and without vibrations, dispersion or spin–orbit coupling. Each charge starts from its own lowest site, structure and spin, which a search of many sites, rebonded shapes and random moves had found in r²SCAN and HSE06, without strain and with an older build. HSE06 relaxed the atoms to 0.005 eV/Å without strain, and to 0.01 at each strain of the series. DD-r²SCAN and r²SCAN each moved the atoms again, without strain. Each method has its own lattice and elastic constants, and its cutoff's middle is 510 eV in HSE06, 570 eV in DD-r²SCAN and 570 eV in r²SCAN. DD-r²SCAN is a dielectric-dependent global hybrid on r²SCAN, whose 45.6% of exact exchange is the inverse of r²SCAN's optical permittivity. G₀W₀ gives only the slope of the host's gap, on r²SCAN's orbitals and lattice and among 4×4×4 k-points. Each relaxed cell was searched for lower electronic states, with an open shell's net spin held. A strained one starts from the unstrained structure and magnetic order, so another form may come lower under strain. Dipoles come from the stress less the perfect supercell's, averaged over the defect's own symmetry. Charged formation energies have Kumagai and Oba's correction, with r²SCAN's static permittivity and its slope in the strain. Their dipoles take the band edge's own slope, in place of the program's estimated offset.", "known_error": "Against measurements, and as a share of their mean size, HSE06 missed the volumes of 12 dopants in Si, Ge, GaAs and diamond by 20% on average, the pressure shifts of 16 levels in Si, Ge, GaAs and InP by 19%, and the traceless dipoles of 6 defects in Si and diamond by 26%, with every clear sign right. Most of those levels' shifts are largely the band's own. No other host was checked, and so no oxide or nitride.", "definitions": "Strain and stress are positive in tension. The conventional cell's a lies along x and its b in the plane of x and y, and tensors are listed as xx, yy, zz, yz, xz and xy. The elastic dipole is minus the formation energy's slope in the strain, with the atoms' chemical potentials fixed. The relaxation volume is that energy's slope in the pressure, where 1 Å³ is 6.24 meV/GPa. It's the crystal's change of volume at a fixed number of sites. An atom's listed neighbours are only its nearest, and may leave out bonds that are over about a tenth longer. A charged defect's values depend on where its electrons go, and have the Fermi level tied to the valence band's top unless they name the conduction band. Where a strain splits either edge, dipoles and slopes take its mean, while the series takes the highest valence state and the lowest conduction one. Under biaxial strain the crystal is a film on the named plane with a free face, and under uniaxial stress a bar along the named direction with free sides, both by linear elasticity. Slopes are for the printed orientation under each equivalent plane or direction. The series takes at each sign the one that lowers the energy most, as if the defect could turn. Each charge is oriented and turned by itself, so the difference of two charges' printed slopes needn't be a level's.", "notes": ["At the charge +2: In the search this pair lay above its separated parts at every Fermi level, so it isn't bound, and would last only while they can't move.", "At the charge 0: Another spin lay close in the search, so the spin is uncertain.", "By the search it can also take the charge -2 and -1, at which it wasn't strained.", "All the methods share a supercell and k-point that needn't have the host's symmetry. Where an unpaired electron has nearly equal orbitals to choose from, that can pick one or turn the dipole."], "host_crystal": {"space_group": "Fm-3m", "a_b_c_Å": {"HSE06": [5.468, 5.468, 5.468], "DD-r²SCAN": [5.404, 5.404, 5.404], "r²SCAN": [5.438, 5.438, 5.438]}, "volume_per_atom_Å3": {"HSE06": 13.62, "DD-r²SCAN": 13.15, "r²SCAN": 13.4}, "bulk_modulus_GPa": {"HSE06": 83, "DD-r²SCAN": 95, "r²SCAN": 89}, "elastic_constants_in_HSE06_GPa": {"C11": 165, "C12": 43, "C44": 32}, "band_gap_eV": {"HSE06": 9.34, "DD-r²SCAN": 12.89, "r²SCAN": 8.03}, "gap_under_pressure_meV_per_GPa": {"HSE06": 76.0, "DD-r²SCAN": 70.9, "r²SCAN": 67.1, "G₀W₀": 65.9}, "dipole_to_add_per_unit_charge_for_the_conduction_band_in_HSE06_eV": [6.3, 6.3, 6.3, 0.0, 0.0, 0.0]}, "states": [{"charge": 2, "net_spin_μB": 0, "structure_in_HSE06": {"point_group_within_0.1_Å": "mmm", "in_words": "One La has 8 F at 2.35 to 2.44 Å, and lies on a site of Ca, which in the perfect crystal has 8 neighbours at a mean 2.37 Å. A second has the same distances.", "nearest_atoms_Å": ["La -1.42 1.42 0.00", "La 1.42 -1.42 0.00", "F -2.77 2.76 1.38", "F 2.77 -2.76 -1.38", "F -2.77 2.76 -1.39", "F 2.77 -2.76 1.39", "F 2.74 0.01 -1.38", "F 0.00 2.74 -1.38", "F -2.74 -0.01 1.38", "F 0.00 2.74 1.39", "F -2.73 -0.01 -1.39", "F 2.73 0.01 1.39", "F 0.00 -2.74 1.38", "F 0.00 -2.74 -1.39", "F 0.00 0.00 1.39", "F 0.00 0.00 -1.39"]}, "Bader_charges_and_volumes_in_HSE06": "La +2.40 e and 17.2 Å³; La +2.40 e and 17.2 Å³; the perfect host's Ca +1.71 e and 11.4 Å³; the perfect host's F -0.86 e and 14.6 Å³", "elastic_dipole_eV": {"HSE06": [12.3, 12.3, 12.0, 0.0, 0.0, -0.1], "DD-r²SCAN": [14.3, 14.3, 13.9, 0.0, 0.0, -0.1], "r²SCAN": [13.6, 13.6, 13.3, 0.0, 0.0, -0.1]}, "relaxation_volume_Å3": {"HSE06": 23.4, "DD-r²SCAN": 24.0, "r²SCAN": 24.1}, "relaxation_volume_with_the_Fermi_level_at_the_conduction_band_Å3": {"HSE06": 47.7, "DD-r²SCAN": 46.7, "r²SCAN": 45.6}, "slopes_of_the_formation_energy": {"meV_per_%_of_biaxial_strain": {"(0 0 1)": {"HSE06": -183, "DD-r²SCAN": -207, "r²SCAN": -197}, "(0 1 0), (1 0 0)": {"HSE06": -178, "DD-r²SCAN": -201, "r²SCAN": -192}}, "meV_per_%_of_strain_under_uniaxial_stress": {"[1 1 0], [1 0 -1], [0 1 1], [1 0 1], [0 1 -1]": {"HSE06": -46, "DD-r²SCAN": -56, "r²SCAN": -51}, "[1 -1 0]": {"HSE06": -49, "DD-r²SCAN": -60, "r²SCAN": -54}}}}, {"charge": 1, "net_spin_μB": 1, "structure_in_HSE06": {"point_group_within_0.04_Å": "mm2", "in_words": "One La has 8 F at 2.41 to 2.46 Å, and lies on a site of Ca, which in the perfect crystal has 8 neighbours at a mean 2.37 Å. A second has the same distances. The largest moments, in μB, are 0.30 on La and 0.29 on La.", "nearest_atoms_Å": ["La 0.00 -1.32 -1.32", "La 0.00 1.32 1.32", "F -1.45 0.04 2.76", "F -1.44 -2.77 -0.05", "F 1.44 0.05 2.77", "F 1.45 -2.76 -0.04", "F -1.38 2.77 2.70", "F -1.38 -2.71 -2.77", "F 1.38 -2.70 -2.77", "F 1.38 2.77 2.71", "F 1.58 0.15 -0.15", "F -1.58 0.15 -0.15", "F -1.38 2.80 -0.07", "F -1.38 0.07 -2.80", "F 1.38 0.07 -2.80", "F 1.38 2.80 -0.07"]}, "Bader_charges_and_volumes_in_HSE06": "La +2.10 e and 20.1 Å³; La +2.10 e and 20.1 Å³", "elastic_dipole_eV": {"HSE06": [12.7, 10.1, 10.1, -0.9, 0.0, 0.0], "DD-r²SCAN": [15.0, 11.8, 11.8, -1.1, 0.0, 0.0], "r²SCAN": [14.3, 11.4, 11.4, -1.0, 0.0, 0.0]}, "relaxation_volume_Å3": {"HSE06": 21.0, "DD-r²SCAN": 21.8, "r²SCAN": 22.2}, "relaxation_volume_with_the_Fermi_level_at_the_conduction_band_Å3": {"HSE06": 33.2, "DD-r²SCAN": 33.1, "r²SCAN": 32.9}, "slopes_of_the_formation_energy": {"meV_per_%_of_biaxial_strain": {"(0 0 1), (0 1 0)": {"HSE06": -175, "DD-r²SCAN": -201, "r²SCAN": -193}, "(1 0 0)": {"HSE06": -136, "DD-r²SCAN": -151, "r²SCAN": -148}}, "meV_per_%_of_strain_under_uniaxial_stress": {"[1 1 0], [1 -1 0], [1 0 -1], [1 0 1]": {"HSE06": -45, "DD-r²SCAN": -56, "r²SCAN": -51}, "[0 1 1]": {"HSE06": -22, "DD-r²SCAN": -26, "r²SCAN": -25}, "[0 1 -1]": {"HSE06": -49, "DD-r²SCAN": -58, "r²SCAN": -53}}}}, {"charge": 0, "net_spin_μB": 2, "structure_in_HSE06": {"point_group_within_0.04_Å": "mmm", "in_words": "One La has 8 F at 2.48 to 2.55 Å and 1 La at 3.43 Å, and lies 0.22 Å from a site of Ca, which in the perfect crystal has 8 neighbours at a mean 2.37 Å. A second has the same distances. The host's other largest moves are F by 0.46 Å and F by 0.46 Å. The largest moments, in μB, are 0.66 on La and 0.66 on La.", "nearest_atoms_Å": ["La 0.00 -1.21 -1.21", "La 0.00 1.21 1.21", "F -1.44 2.80 -0.04", "F -1.44 0.04 -2.80", "F -1.44 -0.04 2.80", "F 1.44 0.04 -2.80", "F 1.44 2.80 -0.04", "F -1.44 -2.80 0.04", "F 1.44 -0.04 2.80", "F 1.44 -2.80 0.04", "F 1.83 0.00 0.00", "F -1.83 0.00 0.00", "F -1.40 2.72 2.72", "F -1.40 -2.72 -2.72", "F 1.40 -2.72 -2.72", "F 1.40 2.72 2.72"]}, "Bader_charges_and_volumes_in_HSE06": "La +1.76 e and 22.8 Å³; La +1.76 e and 22.7 Å³", "elastic_dipole_eV": {"HSE06": [17.4, 9.5, 9.5, -2.2, 0.0, 0.0], "DD-r²SCAN": [20.1, 11.2, 11.2, -2.5, 0.0, 0.0], "r²SCAN": [18.8, 10.9, 10.9, -2.2, 0.0, 0.0]}, "relaxation_volume_Å3": {"HSE06": 23.4, "DD-r²SCAN": 24.0, "r²SCAN": 24.3}, "slopes_of_the_formation_energy": {"meV_per_%_of_biaxial_strain": {"(0 0 1), (0 1 0)": {"HSE06": -220, "DD-r²SCAN": -250, "r²SCAN": -236}, "(1 0 0)": {"HSE06": -100, "DD-r²SCAN": -111, "r²SCAN": -113}}, "meV_per_%_of_strain_under_uniaxial_stress": {"[1 1 0], [1 -1 0], [1 0 -1], [1 0 1]": {"HSE06": -57, "DD-r²SCAN": -69, "r²SCAN": -62}, "[0 1 1]": {"HSE06": 7, "DD-r²SCAN": 5, "r²SCAN": 3}, "[0 1 -1]": {"HSE06": -58, "DD-r²SCAN": -67, "r²SCAN": -63}}}}], "levels": [{"transition": "(+2/+1)", "above_the_valence_band_eV": {"HSE06": 7.65, "DD-r²SCAN": 9.98, "r²SCAN": 6.37}, "growth_of_its_distance_from_the_valence_band_meV_per_GPa": {"HSE06": -15, "DD-r²SCAN": -14, "r²SCAN": -12}, "growth_of_its_distance_from_the_conduction_band_meV_per_GPa": {"HSE06": 91, "DD-r²SCAN": 84, "r²SCAN": 79}}, {"transition": "(+1/0)", "above_the_valence_band_eV": {"HSE06": 7.96, "DD-r²SCAN": 10.32, "r²SCAN": 6.78}, "growth_of_its_distance_from_the_valence_band_meV_per_GPa": {"HSE06": 15, "DD-r²SCAN": 14, "r²SCAN": 13}, "growth_of_its_distance_from_the_conduction_band_meV_per_GPa": {"HSE06": 61, "DD-r²SCAN": 57, "r²SCAN": 54}}], "agreement_of_the_methods": "Each of the defect's volumes and slopes has 3 methods. Of the 22 that aren't close to zero, they agree on every sign, and their range is a median 12% of the largest size. They agree on the order of the charges' volumes. With r²SCAN in a supercell of 240 sites with its own shape and k-point, the relaxation volume of the charge +2 is 23.8 Å³ against 24.1, which differs by 3% of the host's volume per atom. Its dipole's components change by up to 0.2 eV and its principal values by 0.2, of at most 13.7. With r²SCAN in a supercell of 240 sites with its own shape and k-point, the relaxation volume of the charge +1 is 22.0 Å³ against 22.2, which differs by 2% of the host's volume per atom. Its dipole's components change by up to 0.1 eV and its principal values by 0.1, of at most 14.3. With r²SCAN in a supercell of 240 sites with its own shape and k-point, the relaxation volume of the charge 0 is 24.1 Å³ against 24.3, which differs by 1% of the host's volume per atom. Its dipole's components change by up to 0.1 eV and its principal values by 0.1, of at most 18.8.", "series_in_HSE06": {"hydrostatic_pressure": {"volume_change_%": [-1.5, 0.0, 1.5], "pressure_GPa": [1.3, 0.0, -1.21], "band_gap_eV": [9.437, 9.341, 9.246], "charge_+2": {"change_in_formation_energy_meV": [184, 0, -175], "the_same_at_the_conduction_band_meV": [377, 0, -365], "mean_distance_from_La_to_its_8_nearest_F_Å": [2.382, 2.39, 2.398]}, "charge_+1": {"change_in_formation_energy_meV": [168, 0, -159], "the_same_at_the_conduction_band_meV": [264, 0, -254], "mean_distance_from_La_to_its_8_nearest_F_Å": [2.43, 2.438, 2.447]}, "charge_0": {"change_in_formation_energy_meV": [187, 0, -178], "mean_distance_from_La_to_its_8_nearest_F_Å": [2.494, 2.505, 2.516]}, "(+2/+1)_above_the_valence_band_eV": [7.638, 7.654, 7.67], "(+1/0)_above_the_valence_band_eV": [7.981, 7.962, 7.943]}, "biaxial_strain_on_(0 0 1)_unless_another_is_named": {"strain_%": [-2.0, -1.0, 0.0, 1.0, 2.0], "stress_GPa": [-3.94, -1.91, 0.0, 1.8, 3.49], "volume_change_per_unit_strain": 1.48, "band_gap_eV": [9.45, 9.402, 9.341, 9.188, 9.03], "rise_of_the_valence_top_beyond_its_mean_slope_meV": [63, 29, 0, 56, 113], "charge_+2": {"plane": ["(0 1 0)", "(0 1 0)", null, "(0 0 1)", "(0 0 1)"], "change_in_formation_energy_meV": [495, 238, 0, -64, -117], "the_same_at_the_conduction_band_meV": [713, 361, 0, -369, -739], "mean_distance_from_La_to_its_8_nearest_F_Å": [2.375, 2.382, 2.39, 2.397, 2.405]}, "charge_+1": {"plane": ["(1 0 0)", "(1 0 0)", null, "(0 0 1)", "(0 0 1)"], "change_in_formation_energy_meV": [338, 165, 0, -115, -221], "the_same_at_the_conduction_band_meV": [447, 226, 0, -268, -532], "mean_distance_from_La_to_its_8_nearest_F_Å": [2.425, 2.431, 2.438, 2.448, 2.457]}, "charge_0": {"plane": ["(1 0 0)", "(1 0 0)", null, "(0 0 1)", "(0 0 1)"], "change_in_formation_energy_meV": [207, 102, 0, -216, -426], "mean_distance_from_La_to_its_8_nearest_F_Å": [2.486, 2.496, 2.505, 2.516, 2.528]}, "(+2/+1)_above_the_valence_band_eV": [7.497, 7.581, 7.654, 7.603, 7.551], "(+1/0)_above_the_valence_band_eV": [7.832, 7.899, 7.962, 7.861, 7.757]}, "uniaxial_stress_along_[1 1 0]_unless_another_is_named": {"strain_%": [-1.0, 0.0, 1.0], "stress_GPa": [-0.98, 0.0, 0.94], "volume_change_per_unit_strain": 0.38, "band_gap_eV": [9.358, 9.341, 9.302], "rise_of_the_valence_top_beyond_its_mean_slope_meV": [7, 0, 14], "charge_+2": {"direction": ["[1 1 0]", null, "[1 -1 0]"], "change_in_formation_energy_meV": [62, 0, -17], "the_same_at_the_conduction_band_meV": [96, 0, -95], "mean_distance_from_La_to_its_8_nearest_F_Å": [2.388, 2.39, 2.392]}, "charge_+1": {"direction": ["[0 1 1]", null, "[0 1 -1]"], "change_in_formation_energy_meV": [29, 0, -32], "the_same_at_the_conduction_band_meV": [46, 0, -71], "mean_distance_from_La_to_its_8_nearest_F_Å": [2.437, 2.438, 2.441]}, "charge_0": {"direction": ["[0 1 1]", null, "[0 1 -1]"], "change_in_formation_energy_meV": [-4, 0, -56], "mean_distance_from_La_to_its_8_nearest_F_Å": [2.503, 2.505, 2.508]}, "(+2/+1)_above_the_valence_band_eV": [7.621, 7.654, 7.638], "(+1/0)_above_the_valence_band_eV": [7.929, 7.962, 7.939]}}, "run_times": ["HSE06 relaxation and search for lower states of the perfect supercell, in the DFT code (120 atoms): 22 s on one H200.", "HSE06 relaxation and search for lower states, in the DFT code, 3 runs (120 atoms): 24 to 39 s each on one H100.", "HSE06 relaxations and searches for lower states under strain of the perfect supercell, in the DFT code, 8 runs (120 atoms): 34 to 66 s each on one H200.", "HSE06 relaxations and searches for lower states under strain, in the DFT code, 3 runs (120 atoms): 139 to 142 s each on one H100.", "DD-r²SCAN relaxation and search for lower states of the perfect supercell, in the DFT code (120 atoms): 37 s on one H200.", "DD-r²SCAN relaxation and search for lower states, in the DFT code, 3 runs (120 atoms): 40 to 45 s each on one H100.", "r²SCAN relaxation and search for lower states of the perfect supercell, in the DFT code (120 atoms): 142 s on 8 vCPUs (AMD EPYC).", "r²SCAN relaxation and search for lower states, in the DFT code, 3 runs (120 atoms): 180 to 318 s each on 8 vCPUs (AMD EPYC 9755).", "r²SCAN relaxation and search for lower states of the perfect supercell, in the DFT code (240 atoms): 1,092 s on 16 vCPUs (Intel Xeon).", "r²SCAN relaxation and search for lower states, in the DFT code, 3 runs (240 atoms): 334 to 972 s each on 16 vCPUs (Intel Xeon 6975P-C)."]}